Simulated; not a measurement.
{"material": "P4bm Ba₂TiSi₂O₈(100) on F-43m BN(111)B", "family": "junctions of semiconductors and insulators", "design": {"substrate": "BN F-43m", "film": "Ba2TiSi2O8", "fit": 1}, "method": "One abrupt interface between two stoichiometric slabs in vacuum, at 0 K, with the film strained to the substrate. Indices are on the axes of each space group's standard setting. Each crystal was relaxed beforehand in r²SCAN+rVV10 in VASP. The learned potential PET-MAD ranked its faces and endings, and with D3 chose the arrangement, and but for magnetic metals and some other magnets set the film's thinning and inner displacements and each slab's far face, which DFT holds as they are. r²SCAN+rVV10 in our DFT code (PAW, 480 eV, dipole correction) relaxed up to 6 Å on each side of the interface, and the same atoms of each slab alone, for up to three pairs of endings. The values are those of the pair with the highest work of separation less the cost of its two cuts, which is the potential's less what the bare slabs gain in DFT. Band edges are those of the unstrained bulk crystals in HSE06, plus any spin–orbit shift from r²SCAN in VASP, lined up by the atoms' potentials in each slab's middle, and followed to the interface along any field there.", "check_against_measurements": {"summary": "The valence offsets were compared with published measurements on 103 pairs, whatever face was measured, and the conduction offsets on 40, many of them derived from measured gaps. They were 0.91 and 0.93 eV off (root mean square). Half of the valence offsets were within 0.38 eV, but 19 missed by over 1 eV, and the worst by 3.9 eV. Sorted afterwards, those with a face that is said to be made neutral by a partly filled plane, or with a warning of a field, did no better than predicting no change, and those with a gap of over 6 eV were about 1.2 eV off. The work and the dipole are unchecked. About a fifth of the library was added after this comparison: most of its magnets, ordered alloys and semimetals, every crystal of over 24 atoms, and those with Pr, Nd or a noble gas.", "properties": {"valence offset": {"bar": "missed, with a mean error in a change of 0.92 eV, against a bar of 0.35 and 1.76 for predicting no change", "least_change_taken_as_resolved": "0.95 eV"}, "conduction offset": {"bar": "missed, with a mean error in a change of 0.70 eV, against a bar of 0.35 and 1.42 for predicting no change", "least_change_taken_as_resolved": "0.95 eV"}}}, "known_limit": "Our DFT code often warns that a k-mesh, which is shifted off Γ, lacks the crystal's symmetry. For 107 bulk crystals with that warning, the HSE06 gaps were within 0.1 eV of VASP's. Its effect on the slabs is untested.", "warnings": ["Only those faces of Ba₂TiSi₂O₈ that have small cells were tried, so it may have one of lower energy.", "Nothing tests how far the two crystals would react in time, or whether this interface could be grown. Other faces, endings or oxygen contents can give very different values."], "caution": "Some of these results are doubtful; see the notes after them.", "substrate": {"formula": "BN", "space_group": "F-43m", "lattice_lengths_A": [3.611, 3.611, 3.611], "face": "(111)B", "cells_in_the_ending": 4, "outer_planes_before_relaxing": "B, N₄ at 1.6 Å, B₄ at 2.1 Å", "on_the_relaxed_bare_face": "each element's outermost atom lies at a depth of 0.0 Å for B and 0.5 Å for N", "hse06_gap_eV": 5.79, "r2scan_rvv10_gap_without_spin_orbit_coupling_eV": 4.96, "spin_orbit_coupling_included": false, "bare_ionisation_energy_eV": 6.81, "bare_electron_affinity_eV": 1.02}, "film": {"formula": "Ba2TiSi2O8", "space_group": "P4bm", "lattice_lengths_A": [8.534, 8.534, 5.156], "face": "(100)", "cells_in_the_ending": 1, "outer_planes_before_relaxing": "O, Ba at 1.0 Å, SiO at 1.4 Å, O at 1.8 Å", "on_the_relaxed_bare_face": "each element's outermost atom lies at a depth of 0.0 Å for O, 0.7 Å for Ba, 1.3 Å for Si and 2.6 Å for Ti", "note": "The lattice lengths are the unstrained crystal's, and the bare levels the strained film's.", "hse06_gap_eV": 5.86, "r2scan_rvv10_gap_without_spin_orbit_coupling_eV": 4.41, "spin_orbit_coupling_included": true, "bare_ionisation_energy_eV": 7.5, "bare_electron_affinity_eV": 1.64}, "fit": "1 cell of Ba₂TiSi₂O₈(100) on 8 of BN(111)B, with [001] along [10-1], in 45.2 Å² and 209 atoms; the film is strained by +3.6% and −1.0% in the plane and −1.2% along its normal", "values": {"valence_offset_eV": -3.49, "conduction_offset_eV": -3.42, "work_of_separation_J_per_m2": 2.67, "shortest_distance_across_A": 1.38, "interface_dipole_eV": -2.8, "alignment": "staggered (type II), with the lower conduction edge in Ba₂TiSi₂O₈ and the higher valence edge in BN"}, "standard_errors": {"valence_offset_eV": 0.1, "conduction_offset_eV": 0.1, "interface_dipole_eV": 0.1}, "definitions": {"valence_offset_eV": "The film's valence edge less the substrate's.", "conduction_offset_eV": "The film's conduction edge less the substrate's.", "work_of_separation_J_per_m2": "The energy to part the interface into two relaxed slabs, with the film still strained.", "shortest_distance_across_A": "The shortest distance between an atom of the substrate and one of the film.", "interface_dipole_eV": "How far joining raises the film's levels against the substrate's, from where a common vacuum level puts them.", "standard_errors": "Rough allowances for tied endings, a field in a slab, charge in r²SCAN's bands or a semimetal's gap on the k-mesh. They aren't statistical, and leave out the method's own error."}, "search": ["the learned potential PET-MAD, with D3's dispersion, relaxed 32 placings of 2 pairs of endings, and has a work of separation of 1.99 J/m² for this one", "BN(111)B is made neutral by a partly filled outer plane, and ends, before relaxing and in 4 cells of its face, in B, N₄ at 1.6 Å, B₄ at 2.1 Å", "Ba₂TiSi₂O₈ ends, before relaxing and in one cell of its face, in O, Ba at 1.0 Å, SiO at 1.4 Å, O at 1.8 Å"], "other_endings": ["in the same DFT with BN ending in N₃, B₄ at 0.5 Å, N₄ at 2.1 Å, B₄ at 2.6 Å, which ranks 1.59 J/m² behind: valence offset −2.28 eV, conduction offset −2.21 eV, dipole −3.84 eV and work of separation 1.53 J/m², with a bare ionisation energy of 9.05 eV for BN and O–B nearest across (its joined cell's furthest atom, of O, moved 1.10 Å; less sure, for a field in a slab and states deep in a bare slab's gap)"], "bonding": "shortest distance across 1.38 Å (O–B, the film's atom first); contacts within 1.17 times their covalent radii and 0.7 Å of both atoms' shortest: O–B 6.6 per nm² at 1.38 Å, Si–N 2.2 per nm² at 1.84 Å, Si–B 2.2 per nm² at 2.19 Å, Ba–N 4.4 per nm² at 2.51–2.89 Å, Ba–B 2.2 per nm² at 2.93 Å", "structure": {"cell_A": [[5.106, 0.0, 0.0], [0.0, 8.844, 0.0], [0.0, 0.0, 53.76]], "symbols": "B B B N N N N B B B B N N N N B B B B N N N N B B B B N N N N B B B B N N N N B B B B N N N N B B B B N N N N B B B B N N N N B B B B N N N N B B B B N N N N B B B B N N N N B B B B N N N N B B B B N N N N B B B B N N N N B B B B N N N N B B B B N N N N B B B B N N N N B B B B N N N N B O Ba Si O O Ti O O O O Si Ba O O Ba Si O O Ti O O O O Si Ba O O Ba Si O O Ti O O O O Si Ba O O Ba Si O O Ti O O O O Si Ba O O Ba Si O O Ti O O O O Si Ba O", "substrate_atoms": 144, "positions_from_the_learned_potential_A": [[3.88, 2.18, 7.16], [0.0, 0.06, 7.16], [1.22, 2.18, 7.16], [1.23, 0.76, 7.34], [5.11, 2.9, 7.34], [3.88, 0.76, 7.34], [2.55, 2.95, 7.29], [0.0, 2.96, 8.91], [1.29, 0.73, 8.91], [2.55, 2.95, 9.0], [3.82, 0.73, 8.91], [2.55, 1.47, 9.44], [1.28, 3.69, 9.44], [5.11, 1.47, 9.47], [3.83, 3.69, 9.44], [1.28, 3.68, 11.02], [2.55, 1.47, 11.02], [3.83, 3.68, 11.02], [0.0, 1.47, 11.02], [3.83, 2.21, 11.54], [0.0, 0.0, 11.54], [1.28, 2.21, 11.54], [2.55, -0.0, 11.54], [0.0, 0.0, 13.1], [3.83, 2.21, 13.1], [2.55, -0.0, 13.1], [1.28, 2.21, 13.1], [0.0, 2.95, 13.62], [1.28, 0.74, 13.62], [2.55, 2.95, 13.62], [3.83, 0.74, 13.62], [1.28, 0.74, 15.19], [0.0, 2.95, 15.19], [3.83, 0.74, 15.19], [2.55, 2.95, 15.19], [1.28, 3.68, 15.71], [2.55, 1.47, 15.71], [3.83, 3.68, 15.71], [0.0, 1.47, 15.71], [2.55, 1.47, 17.27], [1.28, 3.68, 17.27], [0.0, 1.47, 17.27], [3.83, 3.68, 17.27], [0.0, 0.0, 17.79], [3.83, 2.21, 17.79], [2.55, -0.0, 17.79], [1.28, 2.21, 17.79], [3.83, 2.21, 19.36], [2.55, 4.42, 19.36], [1.28, 2.21, 19.36], [5.11, 4.42, 19.36], [1.28, 0.74, 19.88], [0.0, 2.95, 19.88], [3.83, 0.74, 19.88], [2.55, 2.95, 19.88], [5.1, 2.95, 21.47], [1.27, 0.73, 21.48], [2.56, 2.95, 21.47], [3.83, 0.75, 21.43], [2.56, 1.47, 22.0], [1.28, 3.68, 21.95], [5.09, 1.46, 22.0], [3.83, 3.67, 21.97], [1.28, 3.75, 23.57], [2.59, 1.43, 23.63], [3.83, 3.74, 23.67], [5.06, 1.43, 23.63], [3.82, 2.2, 24.2], [2.55, 4.46, 23.99], [1.27, 2.16, 24.06], [0.01, 4.44, 24.02], [1.28, 2.23, 25.52], [1.33, 6.6, 7.16], [2.55, 4.48, 7.16], [3.78, 6.6, 7.16], [3.78, 5.19, 7.34], [2.55, 7.32, 7.34], [1.32, 5.19, 7.34], [0.0, 7.37, 7.29], [2.55, 7.38, 8.91], [3.84, 5.15, 8.91], [5.11, 7.37, 9.0], [1.27, 5.15, 8.91], [5.11, 5.9, 9.44], [3.83, 8.11, 9.44], [2.55, 5.9, 9.47], [1.28, 8.11, 9.44], [3.83, 8.11, 11.02], [0.0, 5.9, 11.02], [1.28, 8.11, 11.02], [2.55, 5.9, 11.02], [1.28, 6.63, 11.54], [2.55, 4.42, 11.54], [3.83, 6.63, 11.54], [0.0, 4.42, 11.54], [2.55, 4.42, 13.1], [1.28, 6.63, 13.1], [5.11, 4.42, 13.1], [3.83, 6.63, 13.1], [2.55, 7.37, 13.62], [3.83, 5.16, 13.62], [5.11, 7.37, 13.62], [1.28, 5.16, 13.62], [3.83, 5.16, 15.19], [2.55, 7.37, 15.19], [1.28, 5.16, 15.19], [5.11, 7.37, 15.19], [3.83, 8.11, 15.71], [0.0, 5.9, 15.71], [1.28, 8.11, 15.71], [2.55, 5.9, 15.71], [5.11, 5.9, 17.27], [3.83, 8.11, 17.27], [2.55, 5.9, 17.27], [1.28, 8.11, 17.27], [2.55, 4.42, 17.79], [1.28, 6.63, 17.79], [5.11, 4.42, 17.79], [3.83, 6.63, 17.79], [1.28, 6.63, 19.36], [0.0, 8.84, 19.36], [3.83, 6.63, 19.36], [2.55, 8.84, 19.36], [3.83, 5.16, 19.88], [2.55, 7.37, 19.88], [1.28, 5.16, 19.88], [5.11, 7.37, 19.88], [2.53, 7.36, 21.42], [3.83, 5.15, 21.46], [0.02, 7.35, 21.43], [1.28, 5.16, 21.46], [5.1, 5.9, 21.95], [3.82, 8.1, 21.85], [2.55, 5.91, 21.93], [1.27, 8.11, 21.95], [3.82, 8.1, 23.32], [0.02, 5.9, 23.62], [1.28, 8.05, 23.68], [2.54, 5.91, 23.62], [1.28, 6.63, 24.0], [5.02, 8.77, 24.04], [3.83, 6.71, 24.02], [2.62, 8.78, 24.05], [3.87, 7.99, 25.01], [4.15, 4.08, 46.6], [1.09, 2.8, 45.89], [3.64, 4.89, 45.33], [2.06, 4.88, 45.1], [4.21, 6.42, 45.01], [3.8, 7.98, 44.02], [2.15, 8.05, 43.78], [4.3, 3.87, 44.06], [4.36, 1.09, 43.94], [2.15, 2.48, 43.26], [3.74, 2.5, 43.26], [1.2, 5.09, 42.7], [4.47, 7.32, 42.41], [4.39, 2.71, 41.76], [1.18, 0.69, 41.52], [3.77, 6.8, 41.01], [2.19, 6.83, 40.97], [4.43, 5.36, 40.64], [3.93, 3.51, 39.98], [2.23, 3.51, 39.98], [4.39, 7.93, 39.98], [4.43, 1.66, 39.33], [2.2, 0.2, 38.92], [3.8, 0.22, 38.91], [1.17, 6.42, 38.5], [4.5, 4.18, 38.24], [4.5, 8.6, 37.51], [1.17, 2.0, 37.25], [3.8, 4.64, 36.84], [2.2, 4.62, 36.83], [4.44, 6.08, 36.43], [3.93, 7.93, 35.77], [2.23, 7.93, 35.77], [4.39, 3.51, 35.77], [4.43, 0.94, 35.11], [2.2, 2.4, 34.71], [3.79, 2.38, 34.69], [1.16, 5.03, 34.29], [4.5, 7.26, 34.03], [4.5, 2.84, 33.3], [1.17, 0.61, 33.04], [3.79, 6.8, 32.63], [2.2, 6.83, 32.62], [4.43, 5.36, 32.21], [3.93, 3.51, 31.55], [2.23, 3.51, 31.55], [4.39, 7.93, 31.56], [4.43, 1.66, 30.9], [2.2, 0.22, 30.55], [3.78, 0.22, 30.49], [1.12, 6.45, 30.08], [4.53, 4.15, 29.78], [4.45, 8.58, 29.09], [1.17, 2.0, 28.84], [3.75, 4.58, 28.4], [2.18, 4.49, 28.61], [4.22, 6.08, 27.91], [3.54, 8.01, 27.45], [1.91, 7.58, 27.72], [4.31, 3.55, 27.22], [3.26, 0.97, 27.04], [2.23, 2.93, 26.17], [3.81, 2.27, 26.19], [1.2, 5.43, 26.35], [0.3, 1.65, 26.23]], "relaxed_positions_A": [[3.88, 2.18, 7.16], [0.0, 0.06, 7.16], [1.22, 2.18, 7.16], [1.23, 0.76, 7.34], [5.11, 2.9, 7.34], [3.88, 0.76, 7.34], [2.55, 2.95, 7.29], [0.0, 2.96, 8.91], [1.29, 0.73, 8.91], [2.55, 2.95, 9.0], [3.82, 0.73, 8.91], [2.55, 1.47, 9.44], [1.28, 3.69, 9.44], [5.11, 1.47, 9.47], [3.83, 3.69, 9.44], [1.28, 3.68, 11.02], [2.55, 1.47, 11.02], [3.83, 3.68, 11.02], [0.0, 1.47, 11.02], [3.83, 2.21, 11.54], [0.0, 0.0, 11.54], [1.28, 2.21, 11.54], [2.55, 0.0, 11.54], [0.0, 0.0, 13.1], [3.83, 2.21, 13.1], [2.55, 0.0, 13.1], [1.28, 2.21, 13.1], [0.0, 2.95, 13.62], [1.28, 0.74, 13.62], [2.55, 2.95, 13.62], [3.83, 0.74, 13.62], [1.28, 0.74, 15.19], [0.0, 2.95, 15.19], [3.83, 0.74, 15.19], [2.55, 2.95, 15.19], [1.28, 3.68, 15.71], [2.55, 1.47, 15.71], [3.83, 3.68, 15.71], [0.0, 1.47, 15.71], [2.55, 1.47, 17.27], [1.28, 3.68, 17.27], [0.0, 1.47, 17.27], [3.83, 3.68, 17.27], [0.0, 0.0, 17.79], [3.83, 2.21, 17.79], [2.55, 0.0, 17.79], [1.28, 2.21, 17.79], [3.83, 2.21, 19.36], [2.55, 4.42, 19.36], [1.28, 2.21, 19.36], [5.11, 4.42, 19.36], [1.28, 0.74, 19.88], [0.0, 2.95, 19.88], [3.83, 0.74, 19.88], [2.55, 2.95, 19.88], [5.11, 2.95, 21.45], [1.28, 0.73, 21.47], [2.55, 2.95, 21.45], [3.83, 0.76, 21.42], [2.55, 1.48, 21.99], [1.28, 3.68, 22.0], [5.1, 1.47, 21.99], [3.83, 3.69, 21.93], [1.28, 3.71, 23.61], [2.59, 1.45, 23.59], [3.84, 3.72, 23.44], [5.07, 1.45, 23.59], [3.82, 2.26, 24.04], [2.61, 4.38, 24.13], [1.27, 2.15, 24.12], [-0.04, 4.4, 24.09], [1.23, 2.32, 25.58], [1.33, 6.6, 7.16], [2.55, 4.48, 7.16], [3.78, 6.6, 7.16], [3.78, 5.19, 7.34], [2.55, 7.32, 7.34], [1.32, 5.19, 7.34], [0.0, 7.37, 7.29], [2.55, 7.38, 8.91], [3.84, 5.15, 8.91], [5.11, 7.37, 9.0], [1.27, 5.15, 8.91], [5.11, 5.9, 9.44], [3.83, 8.11, 9.44], [2.55, 5.9, 9.47], [1.28, 8.11, 9.44], [3.83, 8.11, 11.02], [0.0, 5.9, 11.02], [1.28, 8.11, 11.02], [2.55, 5.9, 11.02], [1.28, 6.63, 11.54], [2.55, 4.42, 11.54], [3.83, 6.63, 11.54], [0.0, 4.42, 11.54], [2.55, 4.42, 13.1], [1.28, 6.63, 13.1], [5.11, 4.42, 13.1], [3.83, 6.63, 13.1], [2.55, 7.37, 13.62], [3.83, 5.16, 13.62], [5.11, 7.37, 13.62], [1.28, 5.16, 13.62], [3.83, 5.16, 15.19], [2.55, 7.37, 15.19], [1.28, 5.16, 15.19], [5.11, 7.37, 15.19], [3.83, 8.11, 15.71], [0.0, 5.9, 15.71], [1.28, 8.11, 15.71], [2.55, 5.9, 15.71], [5.11, 5.9, 17.27], [3.83, 8.11, 17.27], [2.55, 5.9, 17.27], [1.28, 8.11, 17.27], [2.55, 4.42, 17.79], [1.28, 6.63, 17.79], [5.11, 4.42, 17.79], [3.83, 6.63, 17.79], [1.28, 6.63, 19.36], [0.0, 8.84, 19.36], [3.83, 6.63, 19.36], [2.55, 8.84, 19.36], [3.83, 5.16, 19.88], [2.55, 7.37, 19.88], [1.28, 5.16, 19.88], [5.11, 7.37, 19.88], [2.53, 7.35, 21.43], [3.83, 5.17, 21.44], [0.02, 7.36, 21.42], [1.29, 5.16, 21.47], [5.11, 5.89, 21.97], [3.83, 8.1, 21.84], [2.56, 5.89, 21.98], [1.28, 8.11, 21.98], [3.84, 8.09, 23.27], [0.02, 5.93, 23.58], [1.29, 8.06, 23.62], [2.56, 5.92, 23.64], [1.29, 6.63, 24.04], [5.03, 8.8, 24.03], [3.84, 6.74, 24.05], [2.65, 8.8, 24.05], [3.86, 8.16, 24.94], [3.85, 4.4, 46.76], [0.79, 3.12, 46.04], [3.34, 5.21, 45.49], [1.76, 5.2, 45.25], [3.91, 6.74, 45.17], [3.5, 8.31, 44.18], [1.85, 8.38, 43.93], [4.0, 4.19, 44.22], [4.06, 1.42, 44.09], [1.85, 2.81, 43.41], [3.44, 2.83, 43.41], [0.9, 5.42, 42.85], [4.17, 7.65, 42.56], [4.09, 3.04, 41.92], [0.88, 1.01, 41.68], [3.47, 7.13, 41.17], [1.89, 7.15, 41.13], [4.13, 5.68, 40.8], [3.63, 3.83, 40.14], [1.93, 3.83, 40.14], [4.09, 8.26, 40.14], [4.14, 1.98, 39.48], [1.9, 0.52, 39.08], [3.5, 0.54, 39.06], [0.87, 6.74, 38.66], [4.2, 4.5, 38.4], [4.2, 8.93, 37.67], [0.87, 2.32, 37.41], [3.5, 4.97, 37.0], [1.9, 4.95, 36.99], [4.14, 6.41, 36.58], [3.63, 8.26, 35.93], [1.93, 8.25, 35.93], [4.09, 3.84, 35.92], [4.13, 1.26, 35.27], [1.9, 2.73, 34.86], [3.49, 2.71, 34.85], [0.86, 5.35, 34.44], [4.2, 7.59, 34.18], [4.2, 3.16, 33.45], [0.87, 0.93, 33.19], [3.49, 7.13, 32.79], [1.9, 7.15, 32.77], [4.13, 5.68, 32.37], [3.63, 3.83, 31.71], [1.93, 3.83, 31.71], [4.09, 8.26, 31.71], [4.14, 1.98, 31.05], [1.85, 0.52, 30.77], [3.43, 0.59, 30.72], [0.88, 6.59, 30.34], [4.14, 4.2, 29.77], [4.03, 9.18, 29.21], [0.86, 2.26, 28.94], [3.34, 4.84, 28.49], [1.76, 4.74, 28.65], [3.85, 6.41, 28.6], [3.27, 8.05, 27.95], [1.56, 8.01, 28.05], [3.78, 4.42, 26.95], [3.96, -0.74, 26.31], [2.4, 2.44, 26.32], [3.74, 3.26, 25.58], [0.82, 5.91, 26.4], [0.06, 2.5, 26.28]], "largest_force_eV_per_A": 0.285}, "notes_on_the_results": {"warnings": ["The slab of BN carries a field, by which its levels are put 0.68 eV higher at the interface than in its middle. The values are less sure for that.", "Alone, the slab of BN has states deep in its gap, as a face that isn't fully reconstructed does. Its bare levels, the dipole and the work may therefore be far from a real surface's, and so may the line-up where the crystals hardly bond.", "The joined cell has rearranged, moving an atom of B in BN by 1.7 Å and an atom of O in Ba₂TiSi₂O₈ by 2.1 Å, and another search could end elsewhere.", "The crystals have begun to react or mix, and the values include that. These atoms have lost at least half of their shortest bonds to their own crystal, and are bonded to the other: 1 O of Ba₂TiSi₂O₈ (from Si to B).", "Alone, the slab of BN has rearranged, moving an atom of B by 1.8 Å. Its bare levels are that slab's, and the work is measured against it.", "Relaxation hadn't settled in the joined cell (0.28 eV/Å)."]}, "run_times": ["structure search with the learned potential PET-MAD and D3 (209 atoms): 863 s on 16 vCPUs (AMD EPYC).", "r²SCAN+rVV10 potentials and edges of a bulk crystal in our DFT code, 2 runs (2 to 26 atoms): 5 to 10 s each on 16 vCPUs (AMD EPYC).", "HSE06 band edges of a bulk crystal in our DFT code (2 atoms): 6 s on 16 vCPUs (AMD EPYC).", "HSE06 band edges of a bulk crystal in our DFT code (26 atoms): 10 s on 60 vCPUs (AMD EPYC).", "r²SCAN+rVV10 relaxation of a slab in our DFT code (209 atoms): 3,815 s on 16 vCPUs (Intel Xeon).", "r²SCAN+rVV10 relaxation of a slab in our DFT code, 2 runs (209 atoms): 6,121 to 6,342 s each on 16 vCPUs (Intel Xeon).", "r²SCAN+rVV10 single point of a slab in our DFT code (209 atoms): 3,740 s on 16 vCPUs (Intel Xeon).", "r²SCAN+rVV10 relaxation of a slab in our DFT code, 4 runs (65 to 209 atoms): 103 to 1,123 s each on 16 vCPUs (AMD EPYC, Intel Xeon).", "r²SCAN+rVV10 single point of a slab in our DFT code, 4 runs (65 to 209 atoms): 59 to 336 s each on 16 vCPUs (Intel Xeon)."]}